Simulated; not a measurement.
{"property": "how strain changes a point defect's energies", "host": "4H-SiC", "formula": "SiC", "defect": "C on a site of Si paired with Mg on a site of Si", "symbol": "C_Si–Mg_Si", "method": "Plane-wave PAW DFT, in a supercell of 400 sites with one k-point at Γ, Gaussian smearing of 0.01 eV and no symmetry, at 0 K and without vibrations, dispersion or spin–orbit coupling. Each charge starts from its own lowest site, structure and spin, which a search of many sites, rebonded shapes and random moves had found in r²SCAN and HSE06, without strain and with an older build. HSE06 relaxed the atoms to 0.005 eV/Å without strain, and to 0.01 at each strain of the series. DD-r²SCAN and r²SCAN each moved the atoms again, without strain. Each method has its own lattice and elastic constants, and its cutoff's middle is 390 eV in HSE06, 450 eV in DD-r²SCAN and 450 eV in r²SCAN. DD-r²SCAN is a dielectric-dependent global hybrid on r²SCAN, whose 15.1% of exact exchange is the inverse of r²SCAN's optical permittivity. G₀W₀ gives only the slope of the host's gap, on r²SCAN's orbitals and lattice and among 6×6×2 k-points. Each relaxed cell was searched for lower electronic states, with an open shell's net spin held. A strained one starts from the unstrained structure and magnetic order, so another form may come lower under strain. Dipoles come from the stress less the perfect supercell's, averaged over the defect's own symmetry. Charged formation energies have Kumagai and Oba's correction, with r²SCAN's static permittivity and its slope in the strain. Their dipoles take the band edge's own slope, in place of the program's estimated offset.", "known_error": "Against measurements, and as a share of their mean size, HSE06 missed the volumes of 12 dopants in Si, Ge, GaAs and diamond by 20% on average, the pressure shifts of 16 levels in Si, Ge, GaAs and InP by 19%, and the traceless dipoles of 6 defects in Si and diamond by 26%, with every clear sign right. Most of those levels' shifts are largely the band's own. No other host was checked, and so no oxide or nitride.", "definitions": "Strain and stress are positive in tension. The conventional cell's a lies along x and its b in the plane of x and y, and tensors are listed as xx, yy, zz, yz, xz and xy. The elastic dipole is minus the formation energy's slope in the strain, with the atoms' chemical potentials fixed. The relaxation volume is that energy's slope in the pressure, where 1 Å³ is 6.24 meV/GPa. It's the crystal's change of volume at a fixed number of sites. An atom's listed neighbours are only its nearest, and may leave out bonds that are over about a tenth longer. A charged defect's values depend on where its electrons go, and have the Fermi level tied to the valence band's top unless they name the conduction band. Where a strain splits either edge, dipoles and slopes take its mean, while the series takes the highest valence state and the lowest conduction one. Under biaxial strain the crystal is a film on the named plane with a free face, and under uniaxial stress a bar along the named direction with free sides, both by linear elasticity. Slopes are for the printed orientation under each equivalent plane or direction. The series takes at each sign the one that lowers the energy most, as if the defect could turn. Each charge is oriented and turned by itself, so the difference of two charges' printed slopes needn't be a level's. The values hold only for the printed form and its copies under the host's symmetry. Any form on an unlike site or along an unlike bond (basal instead of along c, or the reverse) wasn't strained, though it can lie close in energy and have slopes of the other sign.", "notes": ["At the charge 0: Another spin lay close in the search, so the spin is uncertain.", "By the search it can also take the charge +1, at which it wasn't strained."], "host_crystal": {"space_group": "P6_3mc", "a_b_c_Å": {"HSE06": [3.073, 3.073, 10.056], "DD-r²SCAN": [3.069, 3.069, 10.048], "r²SCAN": [3.078, 3.078, 10.077]}, "volume_per_atom_Å3": {"HSE06": 10.28, "DD-r²SCAN": 10.25, "r²SCAN": 10.33}, "bulk_modulus_GPa": {"HSE06": 233, "DD-r²SCAN": 235, "r²SCAN": 227}, "elastic_constants_in_HSE06_GPa": {"C11": 528, "C12": 115, "C13": 58, "C33": 577, "C44": 171, "C66": 207}, "band_gap_eV": {"HSE06": 3.15, "DD-r²SCAN": 3.51, "r²SCAN": 2.61}, "gap_under_pressure_meV_per_GPa": {"HSE06": 2.4, "DD-r²SCAN": 3.0, "r²SCAN": 2.2, "G₀W₀": 4.4}, "dipole_to_add_per_unit_charge_for_the_conduction_band_in_HSE06_eV": [-2.6, -2.6, 6.7, 0.0, 0.0, 0.0]}, "states": [{"charge": 0, "net_spin_μB": 2, "structure_in_HSE06": {"point_group_within_0.04_Å": "1", "in_words": "One Mg has 4 C at 2.07 to 2.20 Å, and lies 0.18 Å from a site of Si, which in the perfect crystal has 4 neighbours at a mean 1.88 Å. One C has 3 C at 1.41 to 1.55 Å, and lies 0.58 Å from a site of Si, which in the perfect crystal has 4 neighbours at a mean 1.89 Å. The host's other largest moves are C by 0.51 Å. The largest moments, in μB, are 0.57 on C and 0.41 on C.", "nearest_atoms_Å": ["Mg -0.96 -0.54 1.12", "C 0.96 0.54 -1.12", "C 0.81 0.45 0.28", "C 1.91 -0.47 -1.82", "C 0.56 1.87 -1.82", "C -2.75 0.35 0.55", "C -1.03 -0.63 3.23", "C -1.06 -2.64 0.54", "C -1.28 -0.74 -1.96"]}, "Bader_charges_and_volumes_in_HSE06": "Mg +1.63 e and 5.3 Å³; C -0.01 e and 7.7 Å³; the perfect host's C -2.87 e and 16.3 Å³; the perfect host's Si +2.87 e and 4.3 Å³", "elastic_dipole_eV": {"HSE06": [10.9, 0.7, 0.3, 1.2, 3.8, 7.5], "DD-r²SCAN": [11.3, 0.9, 0.1, 1.2, 3.9, 7.4], "r²SCAN": [9.9, 0.3, 1.1, 2.1, 3.7, 8.3]}, "relaxation_volume_Å3": {"HSE06": 2.7, "DD-r²SCAN": 2.8, "r²SCAN": 2.6}, "slopes_of_the_formation_energy": {"meV_per_%_of_biaxial_strain": {"(0 0 1)": {"HSE06": -115, "DD-r²SCAN": -122, "r²SCAN": -100}}, "meV_per_%_of_strain_under_uniaxial_stress": {"[1 0 0]": {"HSE06": -108, "DD-r²SCAN": -112, "r²SCAN": -98}, "[1 1 0]": {"HSE06": -93, "DD-r²SCAN": -95, "r²SCAN": -98}, "[0 1 0]": {"HSE06": 64, "DD-r²SCAN": 60, "r²SCAN": 76}}}}, {"charge": -1, "net_spin_μB": 1, "structure_in_HSE06": {"point_group_within_0.04_Å": "1", "in_words": "One Mg has 3 C at 2.06 to 2.08 Å and 1 C at 2.25 Å, and lies on a site of Si, which in the perfect crystal has 4 neighbours at a mean 1.88 Å. One C has 4 C at 1.57 to 1.67 Å, and lies on a site of Si, which in the perfect crystal has 4 neighbours at a mean 1.88 Å. The host's other largest moves are C by 0.43 Å. The largest moments, in μB, are 0.49 on C.", "nearest_atoms_Å": ["Mg -0.78 1.36 -0.02", "C 0.78 -1.36 0.02", "C -0.55 -0.81 -0.60", "C 0.78 -2.92 -0.54", "C 2.12 -0.55 -0.54", "C 0.76 -1.33 1.69", "C 0.92 2.31 -0.68", "C -2.48 2.32 -0.68", "C -0.79 1.33 2.06"]}, "Bader_charges_and_volumes_in_HSE06": "Mg +1.63 e and 5.1 Å³; C +0.09 e and 6.9 Å³", "elastic_dipole_eV": {"HSE06": [-4.0, -4.9, -1.9, -0.7, -1.4, -2.3], "DD-r²SCAN": [-3.7, -4.6, -1.5, -0.7, -1.5, -2.3], "r²SCAN": [-3.7, -4.8, -1.3, -0.6, -1.5, -2.4]}, "relaxation_volume_Å3": {"HSE06": -2.5, "DD-r²SCAN": -2.2, "r²SCAN": -2.3}, "relaxation_volume_with_the_Fermi_level_at_the_conduction_band_Å3": {"HSE06": -2.8, "DD-r²SCAN": -2.7, "r²SCAN": -2.7}, "slopes_of_the_formation_energy": {"meV_per_%_of_biaxial_strain": {"(0 0 1)": {"HSE06": 85, "DD-r²SCAN": 80, "r²SCAN": 83}}, "meV_per_%_of_strain_under_uniaxial_stress": {"[1 0 0]": {"HSE06": 29, "DD-r²SCAN": 26, "r²SCAN": 26}, "[1 1 0]": {"HSE06": 61, "DD-r²SCAN": 58, "r²SCAN": 61}, "[0 1 0]": {"HSE06": 12, "DD-r²SCAN": 11, "r²SCAN": 12}}}}, {"charge": -2, "net_spin_μB": 0, "structure_in_HSE06": {"point_group_within_0.1_Å": "1", "in_words": "One Mg has 4 C at 2.08 to 2.12 Å, and lies on a site of Si, which in the perfect crystal has 4 neighbours at a mean 1.88 Å. One C has 4 C at 1.59 to 1.69 Å, and lies on a site of Si, which in the perfect crystal has 4 neighbours at a mean 1.88 Å. The host's other largest moves are C by 0.37 Å.", "nearest_atoms_Å": ["Mg -0.76 1.33 -0.01", "C 0.76 -1.33 0.01", "C -0.57 -0.70 -0.58", "C 0.80 -2.89 -0.52", "C 2.12 -0.51 -0.53", "C 0.77 -1.29 1.70", "C 0.92 2.37 -0.66", "C -2.47 2.36 -0.66", "C -0.78 1.38 2.09"]}, "Bader_charges_and_volumes_in_HSE06": "Mg +1.63 e and 4.9 Å³; C +0.11 e and 6.9 Å³", "elastic_dipole_eV": {"HSE06": [-6.0, -3.1, 0.0, -0.3, -0.7, -1.7], "DD-r²SCAN": [-5.7, -2.7, 0.5, -0.3, -0.7, -1.7], "r²SCAN": [-5.8, -2.8, 0.6, -0.3, -0.7, -1.6]}, "relaxation_volume_Å3": {"HSE06": -2.1, "DD-r²SCAN": -1.8, "r²SCAN": -1.9}, "relaxation_volume_with_the_Fermi_level_at_the_conduction_band_Å3": {"HSE06": -2.8, "DD-r²SCAN": -2.7, "r²SCAN": -2.6}, "slopes_of_the_formation_energy": {"meV_per_%_of_biaxial_strain": {"(0 0 1)": {"HSE06": 91, "DD-r²SCAN": 85, "r²SCAN": 87}}, "meV_per_%_of_strain_under_uniaxial_stress": {"[1 0 0]": {"HSE06": 54, "DD-r²SCAN": 52, "r²SCAN": 53}, "[1 1 0]": {"HSE06": 45, "DD-r²SCAN": 42, "r²SCAN": 43}, "[0 1 0]": {"HSE06": 9, "DD-r²SCAN": 7, "r²SCAN": 9}}}}], "levels": [{"transition": "(0/-1)", "notes": ["These charges' lowest forms are different centres, on unlike sites, along unlike axes or with their parts exchanged. So this level and its shifts hold only if the defect can move from one to the other."], "above_the_valence_band_eV": {"HSE06": 0.79, "DD-r²SCAN": 1.03, "r²SCAN": 0.66}, "growth_of_its_distance_from_the_valence_band_meV_per_GPa": {"HSE06": -32, "DD-r²SCAN": -31, "r²SCAN": -31}, "growth_of_its_distance_from_the_conduction_band_meV_per_GPa": {"HSE06": 35, "DD-r²SCAN": 34, "r²SCAN": 33}}, {"transition": "(-1/-2)", "above_the_valence_band_eV": {"HSE06": 1.56, "DD-r²SCAN": 1.74, "r²SCAN": 1.24}, "growth_of_its_distance_from_the_valence_band_meV_per_GPa": {"HSE06": 2, "DD-r²SCAN": 3, "r²SCAN": 3}, "growth_of_its_distance_from_the_conduction_band_meV_per_GPa": {"HSE06": 0, "DD-r²SCAN": 0, "r²SCAN": 0}}], "agreement_of_the_methods": "Each of the defect's volumes and slopes has 3 methods. Of the 19 that aren't close to zero, they agree on every sign, and their range is a median 7% of the largest size. They agree on the order of the charges' volumes.", "series_in_HSE06": {"hydrostatic_pressure": {"volume_change_%": [-1.5, 0.0, 1.5], "pressure_GPa": [3.6, 0.0, -3.38], "band_gap_eV": [3.154, 3.146, 3.137], "charge_0": {"change_in_formation_energy_meV": [56, 0, -63], "mean_distance_from_Mg_to_its_4_nearest_C_Å": [2.125, 2.141, 2.156], "mean_distance_from_C_to_its_3_nearest_C_Å": [1.5, 1.505, 1.51]}, "charge_-1": {"change_in_formation_energy_meV": [-58, 0, 51], "mean_distance_from_Mg_to_its_4_nearest_C_Å": [2.1, 2.113, 2.127], "mean_distance_from_C_to_its_4_nearest_C_Å": [1.633, 1.642, 1.651]}, "charge_-2": {"change_in_formation_energy_meV": [-49, 0, 42], "mean_distance_from_Mg_to_its_4_nearest_C_Å": [2.086, 2.099, 2.112], "mean_distance_from_C_to_its_4_nearest_C_Å": [1.641, 1.651, 1.66]}, "(0/-1)_between_different_centres_above_the_valence_band_eV": [0.679, 0.792, 0.906], "(-1/-2)_above_the_valence_band_eV": [1.57, 1.561, 1.553]}, "biaxial_strain_on_(0 0 1)": {"strain_%": [-2.0, -1.0, 0.0, 1.0, 2.0], "stress_GPa": [-13.71, -6.58, 0.0, 6.06, 11.62], "volume_change_per_unit_strain": 1.8, "band_gap_eV": [2.986, 3.073, 3.146, 3.145, 3.042], "rise_of_the_valence_top_beyond_its_mean_slope_meV": [14, 3, 0, 62, 158], "charge_0": {"change_in_formation_energy_meV": [139, 93, 0, -136, -311], "mean_distance_from_Mg_to_its_4_nearest_C_Å": [2.099, 2.119, 2.141, 2.162, 2.184], "mean_distance_from_C_to_its_3_nearest_C_Å": [1.495, 1.5, 1.505, 1.511, 1.517]}, "charge_-1": {"change_in_formation_energy_meV": [-239, -103, 0, 11, -36], "mean_distance_from_Mg_to_its_4_nearest_C_Å": [2.077, 2.095, 2.113, 2.132, 2.152], "mean_distance_from_C_to_its_4_nearest_C_Å": [1.623, 1.632, 1.642, 1.652, 1.661]}, "charge_-2": {"change_in_formation_energy_meV": [-254, -109, 0, -43, -173], "mean_distance_from_Mg_to_its_4_nearest_C_Å": [2.066, 2.082, 2.099, 2.117, 2.135], "mean_distance_from_C_to_its_4_nearest_C_Å": [1.631, 1.641, 1.651, 1.661, 1.67]}, "(0/-1)_between_different_centres_above_the_valence_band_eV": [0.414, 0.596, 0.792, 0.94, 1.067], "(-1/-2)_above_the_valence_band_eV": [1.546, 1.554, 1.561, 1.507, 1.424]}, "uniaxial_stress_along_[1 0 0]_unless_another_is_named": {"strain_%": [-1.0, 0.0, 1.0], "stress_GPa": [-5.12, 0.0, 4.87], "volume_change_per_unit_strain": 0.71, "band_gap_eV": [3.04, 3.146, 3.068], "rise_of_the_valence_top_beyond_its_mean_slope_meV": [55, 0, 50], "charge_0": {"direction": ["[0 1 0]", null, "[1 0 0]"], "change_in_formation_energy_meV": [-77, 0, -119], "mean_distance_from_Mg_to_its_4_nearest_C_Å": [2.133, 2.141, 2.15], "mean_distance_from_C_to_its_3_nearest_C_Å": [1.499, 1.505, 1.506]}, "charge_-1": {"direction": ["[1 1 0]", null, "[0 1 0]"], "change_in_formation_energy_meV": [-125, 0, -44], "mean_distance_from_Mg_to_its_4_nearest_C_Å": [2.106, 2.113, 2.122], "mean_distance_from_C_to_its_4_nearest_C_Å": [1.638, 1.642, 1.645]}, "charge_-2": {"direction": ["[1 0 0]", null, "[0 1 0]"], "change_in_formation_energy_meV": [-169, 0, -94], "mean_distance_from_Mg_to_its_4_nearest_C_Å": [2.093, 2.099, 2.107], "mean_distance_from_C_to_its_4_nearest_C_Å": [1.646, 1.651, 1.653]}, "(0/-1)_between_different_centres_above_the_valence_band_eV": [0.744, 0.792, 0.867], "(-1/-2)_above_the_valence_band_eV": [1.517, 1.561, 1.511]}}, "run_times": ["HSE06 relaxation and search for lower states of the perfect supercell, in the DFT code (400 atoms): 36 s on one H200.", "HSE06 relaxation and search for lower states, in the DFT code, 3 runs (400 atoms): 33 to 52 s each on one H100.", "HSE06 relaxations and searches for lower states under strain of the perfect supercell, in the DFT code, 4 runs (400 atoms): 63 to 113 s each on one H200.", "HSE06 relaxations and searches for lower states under strain, in the DFT code, 3 runs (400 atoms): 204 to 291 s each on one H100.", "HSE06 relaxations and searches for lower states under strain of the perfect supercell, in the DFT code (400 atoms): 61 s on one H100.", "DD-r²SCAN relaxation and search for lower states of the perfect supercell, in the DFT code (400 atoms): 45 s on one H100.", "DD-r²SCAN relaxation and search for lower states, in the DFT code, 3 runs (400 atoms): 45 to 55 s each on one H100.", "r²SCAN relaxation and search for lower states of the perfect supercell, in the DFT code (400 atoms): 122 s on 16 vCPUs (AMD EPYC).", "r²SCAN relaxation and search for lower states, in the DFT code, 3 runs (400 atoms): 235 to 474 s each on 16 vCPUs (AMD EPYC 9755)."]}